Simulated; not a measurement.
{"formula": "K5PPo", "space_group": "P4/mmm", "property": "band gap", "method": {"name": "HSE06, without phonons or spin–orbit coupling, but for the values that name the coupling", "program": "dft", "known_error": "In our tests on 27 semiconductors to which it gave under 1 eV, HSE06 missed the measured gap by 0.2 eV on average."}, "notes": ["The change that spin–orbit coupling makes to the gap is from HSE06 made self-consistent with it.", "The remaining notes are on the crystal's structure and ground state.", "Nearly all the compounds of Po from which the hull is built are copies of like elements' compounds, so a missing competing phase is likelier than usual."], "values": {"band_gap_eV": 0.79, "gap_type": "indirect", "valence_top_at": "M", "conduction_bottom_at": "Γ", "least_direct_gap_eV": 0.86, "least_direct_gap_at": "Γ", "band_gap_with_spin_orbit_eV": 0.78, "least_direct_gap_with_spin_orbit_eV": 0.84}, "structure": {"cell": {"a": 5.548, "c": 8.527}, "sites": [["K", "1a", 0, 0, 0], ["K", "4i", 0, 0.5, 0.3014], ["P", "1b", 0, 0, 0.5], ["Po", "1c", 0.5, 0.5, 0]], "relaxed_in": "r²SCAN+rVV10", "starting_structure": "a guess, made by putting other elements into another crystal's structure, with its cell estimated from like compounds, by learned potentials and a fit to DFT's volumes"}, "ground_state": {"method": "r²SCAN+rVV10", "program": "dft", "energy_above_hull_meV_per_atom": 0, "band_gap_eV": 0.59, "band_gap_with_spin_orbit_eV": 0.59, "magnetic_order": "none"}, "notes_on_the_results": {"notes": ["The coupling changes the ground state's gap by at most a third, and on average narrows its direct gaps by under a third of the least one, so the bands are taken not to be inverted by it."]}, "run_times": {"this_property": ["HSE06 single point with band energies, 3 runs (7 atoms): from 20 s (64 k-points, bands at 1 k-point) to 23 s (75 k-points, bands at 6 k-points) on 16 vCPUs (Intel Xeon), summing to 65 s.", "HSE06+SOC single point with band energies (7 atoms, 75 k-points, bands at 1 k-point): 4.8 min on 16 vCPUs (Intel Xeon).", "Together these used 94 vCPU-minutes."]}}